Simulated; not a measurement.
{"property": "how strain changes a point defect's energies", "host": "germanium", "formula": "Ge", "defect": "In on a site of Ge paired with an interstitial Li", "symbol": "In_Ge–Li_i", "method": "Plane-wave PAW DFT, in a supercell of 256 sites with one k-point away from Γ, Gaussian smearing of 0.01 eV and no symmetry, at 0 K and without vibrations, dispersion or spin–orbit coupling. Each charge starts from its own lowest site, structure and spin, which a search of many sites, rebonded shapes and random moves had found in r²SCAN and HSE06, without strain and with an older build. HSE06 relaxed the atoms to 0.005 eV/Å without strain, and to 0.01 at each strain of the series. DD-r²SCAN and r²SCAN each moved the atoms again, without strain. Each method has its own lattice and elastic constants, and its cutoff's middle is 390 eV in HSE06, 450 eV in DD-r²SCAN and 450 eV in r²SCAN. DD-r²SCAN is a dielectric-dependent global hybrid on r²SCAN, whose 5.8% of exact exchange is the inverse of r²SCAN's optical permittivity. Each relaxed cell was searched for lower electronic states. A strained one starts from the unstrained structure and magnetic order, so another form may come lower under strain. Dipoles come from the stress less the perfect supercell's, averaged over the defect's own symmetry.", "known_error": "Against measurements, and as a share of their mean size, HSE06 missed the volumes of 12 dopants in Si, Ge, GaAs and diamond by 20% on average, the pressure shifts of 16 levels in Si, Ge, GaAs and InP by 19%, and the traceless dipoles of 6 defects in Si and diamond by 26%, with every clear sign right. Most of those levels' shifts are largely the band's own. No other host was checked, and so no oxide or nitride.", "definitions": "Strain and stress are positive in tension. The conventional cell's a lies along x and its b in the plane of x and y, and tensors are listed as xx, yy, zz, yz, xz and xy. The elastic dipole is minus the formation energy's slope in the strain, with the atoms' chemical potentials fixed. The relaxation volume is that energy's slope in the pressure, where 1 Å³ is 6.24 meV/GPa. It's the crystal's change of volume at a fixed number of sites. An atom's listed neighbours are only its nearest, and may leave out bonds that are over about a tenth longer. Germanium's gap and conduction edge are taken at L, as in the real crystal, though a method can put Γ lower. Under biaxial strain the crystal is a film on the named plane with a free face, and under uniaxial stress a bar along the named direction with free sides, both by linear elasticity. Slopes are for the printed orientation under each equivalent plane or direction. The series takes at each sign the one that lowers the energy most, as if the defect could turn.", "notes": ["In this host relaxation volumes, and the slopes that follow from them, depend on the supercell's size. In r²SCAN a larger supercell changed 9 of 13 tested states' relaxation volumes in this host by 12 to 36%."], "host_crystal": {"space_group": "Fd-3m", "a_b_c_Å": {"HSE06": [5.686, 5.686, 5.686], "DD-r²SCAN": [5.667, 5.667, 5.667], "r²SCAN": [5.676, 5.676, 5.676]}, "volume_per_atom_Å3": {"HSE06": 22.98, "DD-r²SCAN": 22.75, "r²SCAN": 22.86}, "bulk_modulus_GPa": {"HSE06": 72, "DD-r²SCAN": 74, "r²SCAN": 72}, "elastic_constants_in_HSE06_GPa": {"C11": 128, "C12": 44, "C44": 68}, "band_gap_eV": {"HSE06": 0.74, "DD-r²SCAN": 0.67, "r²SCAN": 0.43}, "gap_under_pressure_meV_per_GPa": {"HSE06": 50.6, "DD-r²SCAN": 48.3, "r²SCAN": 46.5}}, "states": [{"charge": 0, "net_spin_μB": 0, "structure_in_HSE06": {"point_group_within_0.04_Å": "3m", "in_words": "One In has 4 Ge at 2.52 to 2.62 Å and 1 Li at 2.60 Å, and lies 0.18 Å from a site of Ge, which in the perfect crystal has 4 neighbours at a mean 2.46 Å. One Li lies between the sites, with 3 Ge at 2.59 Å, 1 In at 2.60 Å and 6 Ge at 2.87 to 2.88 Å.", "nearest_atoms_Å": ["In 0.75 -0.75 -0.75", "Li -0.75 0.75 0.75", "Ge 2.21 -2.21 -2.21", "Ge -2.26 2.26 -0.71", "Ge -2.26 -0.71 2.26", "Ge 0.71 2.26 2.26", "Ge -0.83 0.83 -2.12", "Ge -0.83 -2.12 0.83", "Ge 2.12 0.83 0.83", "Ge -0.77 3.63 0.77", "Ge -0.77 0.77 3.63", "Ge -3.63 0.77 0.77"]}, "Bader_charges_and_volumes_in_HSE06": "In +0.31 e and 24.4 Å³; Li +0.86 e and 3.4 Å³", "elastic_dipole_eV": {"HSE06": [7.9, 7.9, 7.9, 0.7, -0.7, -0.7], "DD-r²SCAN": [8.2, 8.2, 8.2, 0.7, -0.7, -0.7], "r²SCAN": [8.1, 8.1, 8.1, 0.6, -0.6, -0.6]}, "relaxation_volume_Å3": {"HSE06": 17.5, "DD-r²SCAN": 17.8, "r²SCAN": 18.0}, "slopes_of_the_formation_energy": {"meV_per_%_of_biaxial_strain": {"(0 0 1), (0 1 0), (1 0 0)": {"HSE06": -103, "DD-r²SCAN": -107, "r²SCAN": -105}}, "meV_per_%_of_strain_under_uniaxial_stress": {"[1 1 0], [1 0 1], [0 1 -1]": {"HSE06": -44, "DD-r²SCAN": -46, "r²SCAN": -45}, "[1 -1 0], [1 0 -1], [0 1 1]": {"HSE06": -57, "DD-r²SCAN": -59, "r²SCAN": -58}}}}], "agreement_of_the_methods": "Each of the defect's volumes and slopes has 3 methods. Of the 4 that aren't close to zero, they agree on every sign, and their range is a median 3% of the largest size.", "series_in_HSE06": {"hydrostatic_pressure": {"volume_change_%": [-1.5, 0.0, 1.5], "pressure_GPa": [1.13, 0.0, -1.04], "band_gap_eV": [0.796, 0.74, 0.686], "charge_0": {"change_in_formation_energy_meV": [120, 0, -117], "mean_distance_from_In_to_its_4_nearest_Ge_Å": [2.581, 2.593, 2.605], "mean_distance_from_Li_to_its_9_nearest_Ge_Å": [2.766, 2.78, 2.794]}}, "biaxial_strain_on_(0 0 1)_unless_another_is_named": {"strain_%": [-2.0, -1.0, 0.0, 1.0, 2.0], "stress_GPa": [-3.05, -1.47, 0.0, 1.36, 2.62], "volume_change_per_unit_strain": 1.3, "band_gap_eV": [0.715, 0.735, 0.74, 0.598, 0.45], "charge_0": {"change_in_formation_energy_meV": [210, 104, 0, -102, -203], "mean_distance_from_In_to_its_4_nearest_Ge_Å": [2.574, 2.583, 2.593, 2.603, 2.614], "mean_distance_from_Li_to_its_9_nearest_Ge_Å": [2.756, 2.768, 2.78, 2.792, 2.804]}}, "uniaxial_stress_along_[1 1 0]_unless_another_is_named": {"strain_%": [-1.0, 0.0, 1.0], "stress_GPa": [-1.42, 0.0, 1.35], "volume_change_per_unit_strain": 0.64, "band_gap_eV": [0.639, 0.74, 0.616], "charge_0": {"direction": ["[1 1 0]", null, "[1 -1 0]"], "change_in_formation_energy_meV": [44, 0, -57], "mean_distance_from_In_to_its_4_nearest_Ge_Å": [2.589, 2.593, 2.599], "mean_distance_from_Li_to_its_9_nearest_Ge_Å": [2.774, 2.78, 2.786]}}}, "run_times": ["HSE06 relaxation and search for lower states of the perfect supercell, in the DFT code (256 atoms): 84 s on one H200.", "HSE06 relaxation and search for lower states, in the DFT code (257 atoms): 89 s on one H100.", "HSE06 relaxations and searches for lower states under strain of the perfect supercell, in the DFT code, 4 runs (256 atoms): 146 to 266 s each on one H200.", "HSE06 relaxations and searches for lower states under strain, in the DFT code (257 atoms): 648 s on one H100.", "DD-r²SCAN relaxation and search for lower states of the perfect supercell, in the DFT code (256 atoms): 108 s on one H200.", "DD-r²SCAN relaxation and search for lower states, in the DFT code (257 atoms): 107 s on one H100.", "r²SCAN relaxation and search for lower states of the perfect supercell, in the DFT code (256 atoms): 252 s on 32 vCPUs (AMD EPYC).", "r²SCAN relaxation and search for lower states, in the DFT code (257 atoms): 495 s on 32 vCPUs (AMD EPYC 9755)."]}